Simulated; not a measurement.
{"formula": "BaPd2S3", "space_group": "P4_12_12", "property": "orbital make-up of the electronic states", "method": {"name": "r²SCAN, with Löwdin's projections of the states", "program": "our DFT code", "known_error": "In our tests on 61 crystals, our DFT code and VASP agreed within 0.05 eV on a centre and 1 point on a share nine times in ten, but another choice of orbitals often changes a share by 10 to 60% of itself, and typically moves a centre by 0.1 eV, or by 0.3 for an early metal's d and 0.7 for a metal's p."}, "notes": ["Our DFT code projects the states on free atoms' orbitals, made orthogonal by Löwdin's method, and our own script averages over energy, so counts and shares are approximate.", "A shell's centre is the mean energy of the middle 80% of its filled states, over all its element's atoms, and its marks are the means around their 10% and 90% points. Its count includes its share of the bonds, so a formally empty shell has one too.", "Energies are from the valence-band top, and states are counted down to −12 eV, or −17 for Ba 5p and S 3p. A shell may have gaps between its marks, so its centre is a mean and needn't be a level. Weight in a distant band can pull a mark far out, and the centre too.", "The shares of the highest filled and the lowest empty state are means over any states that are degenerate with them. Those within 0.3 eV can differ, since a flatter band nearby can outweigh that state.", "The rest of the states lies in shells that aren't named, such as most elements' outer s, or in no orbital, as between the atoms. Most metals' empty p shells aren't projected on, so their neighbours' counts and shares take in part of that weight.", "The empty d shell of Ba is projected on for the shares, and not for the counts.", "The d shell of Ba is wide enough to take in part of the neighbours' states, so its weight in the filled states can be too high.", "These states are calculated without spin–orbit coupling, which would split Ba 5p."], "values": {"filled_shells": {"Ba 5p": {"electrons_per_atom": 6.0, "centre_eV": -12.92, "lower_mark_eV": -13.4, "upper_mark_eV": -12.1}, "Pd 4d": {"electrons_per_atom": 8.9, "centre_eV": -2.69, "lower_mark_eV": -5.1, "upper_mark_eV": -1.0}, "S 3p": {"electrons_per_atom": 4.8, "centre_eV": -2.85, "lower_mark_eV": -5.5, "upper_mark_eV": -0.7}}, "shares_within_0.3_eV_of_the_valence_band_top_percent": {"S 3p": 57, "Pd 4d": 35, "Ba 5d": 5, "the rest": 3}, "shares_within_0.3_eV_of_the_conduction_band_bottom_percent": {"Pd 4d": 42, "S 3p": 33, "Ba 5d": 8, "the rest": 17}, "shares_of_the_highest_filled_state_percent": {"S 3p": 63, "Pd 4d": 34, "Ba 5d": 1, "the rest": 2}, "shares_of_the_lowest_empty_state_percent": {"Pd 4d": 44, "S 3p": 28, "Ba 5d": 10, "the rest": 18}}, "structure": {"cell": {"a": 6.755, "c": 12.565}, "sites": [["Ba", "4a", 0.1934, 0.1934, 0], ["Pd", "8b", 0.0018, 0.2507, 0.3747], ["S", "4a", 0.749, 0.749, 0], ["S", "8b", 0.1832, 0.2522, 0.7499]], "relaxed_in": "r²SCAN", "starting_structure": "a guess, made by putting other elements into a known structure and scaling its cell"}, "ground_state": {"method": "r²SCAN", "program": "our DFT code", "energy_above_hull_meV_per_atom": 18, "magnetic_order": "none"}, "notes_on_the_results": {"notes": ["The highest energy at which Ba 5p holds most of the states is −12.83 eV, and the next band begins 0.15 eV above that.", "The remaining notes are on the crystal's structure and ground state.", "At its size, the gap in r²SCAN is typically 20 to 40% too narrow, by our tests, and can be under half the real one."]}, "run_times": {"this_property": ["Our DFT code, r²SCAN single point with density of states, 2 runs (24 atoms, 75 k-points, 320-point k-mesh for the density of states): 40 to 43 s each on 16 vCPUs (AMD EPYC).", "Of these, the runs added for the analysis of the shells (methods run: r²SCAN) used 11 vCPU-minutes.", "Of these, the runs added for the analysis of the band edges (methods run: r²SCAN) used 11 vCPU-minutes.", "A calculation may also rest on runs that weren't added for it."]}}